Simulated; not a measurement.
{"property": "ideal shear strength", "host": "Pd2Si", "host_structure": "Fe2P-type", "load": "shear on (0 0 0 1) along [-1 2 -1 0]", "series": ["Ideal strengths of Fe2P-type Pd2Si", "The ideal strength of Fe2P-type crystals in shear on (0 0 0 1) along [-1 2 -1 0]"], "definition": "The crystal's (0 0 0 1) planes, whose normal is z, are sheared evenly towards [-1 2 -1 0], which is x, with its atoms and the other five stresses relaxed. The ideal strength is the first peak of the true stress against the engineering strain, along a path that keeps the cell's periodicity and the symmetry that the load leaves. It is an upper bound for a crystal with no defects, and real ones usually fail far below it.", "method": "r²SCAN, PBEsol and RPBE each relaxed the crystal and followed its own path, in VASP 6.6.1 (a patched build), in a cell of 9 atoms with 1,024 k-points and Methfessel–Paxton smearing of 0.2 eV. All values are from plane waves to 600 eV and the PAW datasets Pd_sv_GW and Si. Stresses were corrected for the basis's Pulay stress. An optimiser of ours relaxed whatever the load's symmetry leaves free, until what was left should change the stress by about 1% or 0.02 GPa, though a point, even the peak, can be some 6% high where the crystal is about to give way. The highest point was then nudged, within that symmetry, and relaxed again more tightly. A fall of under 2% or 0.12 GPa isn't counted as a peak. The peak is the highest calculated point, so its strain can be off by half a step, and its stress can be about 2% low. The runs had no spin, and at the highest stress a start from parallel moments found no lower state. r²SCAN's path was tested near its highest stress, and further back if it was unstable there. The test took the phonons by finite displacements (Phonopy), at Γ alone, and long waves in every direction from the elastic constants under that stress. It misses instabilities at other wavevectors, and any that has healed by that strain. Wavevectors are in the conventional cell's reciprocal vectors. There is no spin–orbit coupling, zero-point motion or temperature.", "known_errors": "On the cases calculated so far, the main method missed its check against published measurements, most of them taken from abstracts or at second hand: a crystal's lowest limit in shear differed from the stress at an indenter's first pop-in by 38% (1.9 GPa) at the median of 22 crystals, and was the higher in 12, and the order was right in 83% of the pairs whose measurements differ by over 30%. In a sample of cases, a finer k-mesh with less smearing moved most peaks by under 1%, but several metals' by up to 7%. Where a curve pauses, the mesh can also decide whether that pause counts as the first peak, and so change the value severalfold. Single points in a second code, our DFT code, on the same structures gave most peak stresses within 2%, and all over 1 GPa within 6%. A metal's first slope is less certain than its peak. ", "peak_stress_GPa": {"r2SCAN": 10.0, "PBEsol": 11.4, "RPBE": 8.84}, "agreement": "The methods span 2.56 GPa, or 25% of their mean size.", "strain_at_the_peak_percent": {"r2SCAN": 15.4, "PBEsol": 15.2, "RPBE": 15.4}, "how_the_path_ends": {"r2SCAN, PBEsol and RPBE": "The stress passes through a smooth peak."}, "earlier_instability": "In r²SCAN no tested phonon or long wave is clearly unstable at a strain of 14.0%, where the stress is 99% of its highest.", "peak_stress_over_modulus_under_this_load_r2SCAN": 0.097, "unstrained_crystal": {"space_group": "P-62m (189)", "conventional_cell_to_which_the_indices_refer": {"r2SCAN": {"a_ang": 6.476, "c_ang": 3.498, "gamma": 120.0}, "PBEsol": {"a_ang": 6.469, "c_ang": 3.449, "gamma": 120.0}, "RPBE": {"a_ang": 6.57, "c_ang": 3.543, "gamma": 120.0}}, "modulus_under_this_load_from_the_elastic_constants_r2SCAN_GPa": 104, "the_same_from_a_parabola_through_the_path's_first_three_points_r2SCAN_GPa": 105, "structure_r2SCAN": {"cell_ang": [[-3.238, -5.609, 0.0], [6.476, 0.0, 0.0], [0.0, 0.0, 3.498]], "atoms_ang": ["Pd -0.858 -1.485 0.000", "Pd 1.715 0.000 0.000", "Pd 2.381 -4.123 0.000", "Pd -1.964 -3.402 1.749", "Pd 3.929 0.000 1.749", "Pd 1.274 -2.206 1.749", "Si 3.238 -1.870 0.000", "Si 0.000 -3.739 0.000", "Si 0.000 0.000 1.749"]}}, "path_r2SCAN": {"columns": ["strain_percent", "stress_GPa", "energy_meV_per_atom", "volume_change_percent", "strain_along_z_percent", "the_Pd–Si_bond_that_stretches_most_ang"], "rows": ["0.0 | 0.0 | 0.0 | 0.0 | 0.0 | 2.651", "1.4 | 1.45 | 0.9 | 0.0 | 0.0 | 2.663", "3.5 | 3.56 | 5.6 | 0.2 | 0.4 | 2.685", "7.0 | 6.7 | 21.8 | 0.6 | 1.5 | 2.781", "10.5 | 8.72 | 46.3 | 1.5 | 3.0 | 2.957", "12.2 | 9.4 | 60.5 | 2.0 | 3.8 | 3.033", "14.0 | 9.93 | 75.4 | 2.6 | 4.7 | 3.099", "15.4 | 10.0 | 87.4 | 3.1 | 5.6 | 3.153", "17.5 | 9.74 | 106.1 | 3.8 | 7.1 | 3.234", "21.0 | 8.85 | 133.9 | 5.0 | 9.4 | 3.359"]}, "tests_of_stability_r2SCAN": {"columns": ["strain_percent", "lowest_phonon", "stiffness_of_the_softest_long_wave_GPa"], "rows": ["14.0 | 1.02 THz at Γ | 10.9"]}, "path_PBEsol_strain_percent_and_stress_GPa": "0.0 0.0; 1.4 1.53; 3.5 3.77; 7.0 7.2; 10.5 9.77; 12.2 10.7; 14.0 11.2; 15.2 11.4; 16.3 11.4; 17.5 10.9", "path_RPBE_strain_percent_and_stress_GPa": "0.0 0.0; 1.4 1.26; 3.5 3.11; 7.0 5.88; 10.5 7.68; 12.2 8.31; 14.0 8.74; 15.4 8.84; 17.5 8.6; 21.0 7.77", "at_the_highest_stress_r2SCAN": {"space_group": "Cm (8)", "stresses_xx_yy_zz_yz_xz_xy_GPa_tension_positive": [0.0, 0.0, 0.01, 0.0, 10.0, 0.0], "bonds_in_the_cell_with_their_lengths_unstrained_and_here_ang": ["2 Pd–Si: 2.65 to 3.15", "2 Pd–Pd: 2.85 to 3.26", "2 Pd–Si: 2.65 to 2.97", "1 Pd–Pd: 2.82 to 3.12", "1 Pd–Si: 2.45 to 2.65", "2 Pd–Si: 2.45 to 2.64", "2 Pd–Pd: 2.85 to 3.00", "15 more sets", "1 Pd–Pd: 2.82 to 2.69", "2 Pd–Si: 2.65 to 2.50", "1 Pd–Si: 2.45 to 2.31"], "structure": {"cell_ang": [[-3.158, -5.614, 0.0], [6.317, 0.0, 0.0], [0.537, 0.0, 3.693]], "atoms_ang": ["Pd -0.886 -1.490 0.021", "Pd 1.589 0.000 0.044", "Pd 2.272 -4.124 0.021", "Pd -1.462 -3.484 1.905", "Pd 4.092 0.000 1.905", "Pd 1.697 -2.130 1.905", "Si 3.092 -1.879 -0.159", "Si -0.066 -3.734 -0.159", "Si 0.220 0.000 1.904"]}}, "run_times": ["r²SCAN relaxation of the crystal, in VASP (9 atoms): 1,000 s on 32 vCPUs (Intel Xeon).", "r²SCAN relaxations along the path, in VASP, 5 runs (9 atoms): 1,284 to 2,395 s each on 32 vCPUs (AMD EPYC, Intel Xeon).", "r²SCAN single point at the peak, and a trial of moments, in VASP (9 atoms): 941 s on 32 vCPUs (AMD EPYC).", "r²SCAN phonons and stiffness of the unstrained crystal, in VASP (18 atoms): 6,160 s on 32 vCPUs (Intel Xeon).", "r²SCAN phonons and stiffness of the strained crystal, in VASP (9 atoms): 8,114 s on 32 vCPUs (AMD EPYC).", "PBEsol relaxation of the crystal, in VASP (9 atoms): 228 s on 32 vCPUs (Intel Xeon).", "PBEsol relaxations along the path, in VASP, 3 runs (9 atoms): 983 to 1,885 s each on 32 vCPUs (AMD EPYC).", "RPBE relaxation of the crystal, in VASP (9 atoms): 246 s on 32 vCPUs (Intel Xeon).", "RPBE relaxations along the path, in VASP, 4 runs (9 atoms): 880 to 1,969 s each on 32 vCPUs (AMD EPYC)."]}